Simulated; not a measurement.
{"series": "Selective deposition: each precursor on a layer of BuSH [butanethiol] on bare Rh(111)", "what_changes": "the precursor", "about": "These values are gathered from the members' own records, and the series may have further members that aren't given here. A pair of members is compared in the methods that have both. The methods disagree on it if two put it in opposite orders, each by more than any stated margin, and it's otherwise too close to tell if one is within that margin. Signs are counted likewise. A percentage is null where the mean size is within the margin. Agreement between methods doesn't show that they're right.", "quantities": [{"quantity": "the whole precursor's adsorption energy on the full layer, in eV", "methods_and_checks": ["Plane-wave PAW DFT on slabs in the DFT code. Learned potentials proposed the structures, r²SCAN+rVV10 converged them, and any other method is a single point on those. Energies have no zero-point terms. Each member has the fastest of its searched reactions, by transition-state theory at 250 °C and 10 Pa, so the sort can change along the series. A product can fall back until its by-product leaves, or until a further step uses it up, which is assumed to take a second. An H atom that splits off an arriving molecule on a metal is assumed not to return. The layer is one packing in a small periodic cell, on an ideal slab, and a missing molecule repeats in every cell. A real layer has a range of gaps, and boundaries and dirt, and can spread aside to make room. A co-reactant can also change it, as by hydrolysing a silane's remaining ligands. So these numbers don't say whether a real film grows. No barrier in a layer has been checked against a measurement. Forty cases on layers were searched again, from another seed and with twice the effort. In r²SCAN+rVV10, 76 bound states moved by 0.06 eV on average (5% of the binding), and three were lower by 0.2 to 0.9 eV. 126 reactions' tops moved by 0.15 eV (13% of their mean distance from the gas's level): 12 were lower by 0.2 to 1.3 eV, and 14 higher by 0.2 to 1.0. So the fastest rate at 250 °C moved over a hundredfold on 17 of 75 faces. Both searches share their potentials and their rules for sites, and can miss the same path. These are calculated steps on ideal slabs, and no forecast of whether or where a film grows, even where the methods agree. A rule that we built on such steps called 22 of 50 published cases of selective deposition rightly (44%), where always saying “no selectivity” gets 25."], "members": [{"member": "HfCl₄ [hafnium tetrachloride]", "r²SCAN+rVV10": -0.31, "rev-vdW-DF2": -0.22, "optB88-vdW": -0.38}, {"member": "MoCl₅ [molybdenum pentachloride]", "note": "It's held by a transfer of charge, with no bond, and so this depends on its coverage.", "r²SCAN+rVV10": -1.13, "rev-vdW-DF2": -0.9, "optB88-vdW": -1.1}, {"member": "MoO₂Cl₂ [dichlorodioxomolybdenum]", "r²SCAN+rVV10": -0.54, "rev-vdW-DF2": -0.42, "optB88-vdW": -0.58}]}, {"quantity": "the energy of the fastest reaction's top on the full layer, from the reactants, in eV"}, {"quantity": "the whole precursor's adsorption energy on the layer with one molecule missing, in eV", "methods_and_checks": ["Plane-wave PAW DFT on slabs in the DFT code. Learned potentials proposed the structures, r²SCAN+rVV10 converged them, and any other method is a single point on those. Energies have no zero-point terms. Each member has the fastest of its searched reactions, by transition-state theory at 250 °C and 10 Pa, so the sort can change along the series. A product can fall back until its by-product leaves, or until a further step uses it up, which is assumed to take a second. An H atom that splits off an arriving molecule on a metal is assumed not to return. The layer is one packing in a small periodic cell, on an ideal slab, and a missing molecule repeats in every cell. A real layer has a range of gaps, and boundaries and dirt, and can spread aside to make room. A co-reactant can also change it, as by hydrolysing a silane's remaining ligands. So these numbers don't say whether a real film grows. No barrier in a layer has been checked against a measurement. Forty cases on layers were searched again, from another seed and with twice the effort. In r²SCAN+rVV10, 76 bound states moved by 0.06 eV on average (5% of the binding), and three were lower by 0.2 to 0.9 eV. 126 reactions' tops moved by 0.15 eV (13% of their mean distance from the gas's level): 12 were lower by 0.2 to 1.3 eV, and 14 higher by 0.2 to 1.0. So the fastest rate at 250 °C moved over a hundredfold on 17 of 75 faces. Both searches share their potentials and their rules for sites, and can miss the same path. These are calculated steps on ideal slabs, and no forecast of whether or where a film grows, even where the methods agree. A rule that we built on such steps called 22 of 50 published cases of selective deposition rightly (44%), where always saying “no selectivity” gets 25."], "members": [{"member": "HfCl₄ [hafnium tetrachloride]", "r²SCAN+rVV10": -0.38, "rev-vdW-DF2": -0.34, "optB88-vdW": -0.52}, {"member": "MoCl₅ [molybdenum pentachloride]", "note": "It's held by a transfer of charge, with no bond, and so this depends on its coverage.", "r²SCAN+rVV10": -1.4, "rev-vdW-DF2": -1.19, "optB88-vdW": -1.42}, {"member": "MoO₂Cl₂ [dichlorodioxomolybdenum]", "r²SCAN+rVV10": -0.7, "rev-vdW-DF2": -0.62, "optB88-vdW": -0.81}]}, {"quantity": "the energy of the fastest reaction's top on the layer with one molecule missing, from the reactants, in eV"}]}